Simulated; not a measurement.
{"formula": "Sr8AuSb5", "space_group": "I-4", "property": "effective masses", "method": {"name": "r²SCAN+rVV10 without spin–orbit coupling or phonons, as the bare bands' conductivity masses, averaged over each edge's carriers at 300 K", "program": "The DFT code and BoltzTraP2 26.3.1", "known_error": "In our tests against HSE06 with spin–orbit coupling, r²SCAN's mean masses were 8% off for the electrons of 12 semiconductors and 13% off for the holes of nine, which were mostly too light."}, "notes": ["A carrier's mass is the harmonic mean over directions.", "The distance to the next band is the least at one k-point, among the states within 0.1 eV of the edge.", "Spin–orbit coupling on its heavy atoms can change the masses markedly.", "Coordinates of k are in the reciprocal axes of the conventional cell.", "The remaining notes are on the crystal's structure and ground state.", "Without spin–orbit coupling, a narrow gap in r²SCAN+rVV10 of a compound of Sb, Te, Hg or Tl can be too wide as well as too narrow.", "With spin–orbit coupling a gap in r²SCAN+rVV10 is usually too narrow, so it needn't be nearer the real one than the gap without."], "caution": "Some of these results are doubtful; see the notes after them.", "structure": {"cell": {"a": 9.911, "c": 9.913}, "sites": [["Sr", "8g", 0.0721, 0.328, 0.9507], ["Sr", "8g", 0.0756, 0.1824, 0.3136], ["Au", "2a", 0, 0, 0], ["Sb", "2c", 0, 0.5, 0.25], ["Sb", "8g", 0.1309, 0.2505, 0.6319]], "relaxed_in": "r²SCAN+rVV10", "starting_structure": "a guess, made by putting other elements into another crystal's structure, and relaxing or resizing it with learned potentials"}, "values": {"electron_mass_mₑ": 2.7, "electron_masses_by_direction_mₑ": {"in the ab plane": 3.0, "along c": 2.3}, "electron_density_of_states_mass_mₑ": 8.4, "effective_density_of_conduction_states_at_300_K_per_cm3": 6.2e+20, "conduction_bottom_at": "zone-boundary point k = (0.5, 0, 0.5)", "distance_to_the_next_conduction_band_eV": 0.07, "hole_mass_mₑ": 1.2, "hole_masses_by_direction_mₑ": {"in the ab plane": 1.1, "along c": 1.3}, "hole_density_of_states_mass_mₑ": 2.7, "effective_density_of_valence_states_at_300_K_per_cm3": 1.1e+20, "valence_top_at": "near k = (0.25, 0, 0)", "distance_to_the_next_valence_band_eV": 0.0}, "ground_state": {"method": "r²SCAN+rVV10", "program": "dft", "energy_above_hull_meV_per_atom": 0, "magnetic_order": "none"}, "notes_on_the_results": {"notes": ["HSE06 puts the valence top at Γ, so the holes' masses may differ from these.", "With spin–orbit coupling the valence top is at Γ, so the holes' masses may differ from these."]}, "run_times": {"this_property": ["r²SCAN+rVV10 single point with band energies, 6 runs (14 atoms, 4×4×4 k-mesh): from 11 s (bands at 20 k-points) to 73 s (bands at 320 k-points) on 16 vCPUs (AMD EPYC), summing to 3.8 min.", "r²SCAN+rVV10 single point with band energies (14 atoms, 4×4×4 k-mesh, bands at 2 k-points): 19 s on 4 vCPUs (AMD EPYC).", "BoltzTraP2, band interpolation and Boltzmann transport (14 atoms, 7 bands, 418 irreducible k-points): 12 s on 4 vCPUs (AMD EPYC).", "Together these used 63 vCPU-minutes."]}}